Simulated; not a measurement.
{"title": "Electromigration barriers: the Hf vacancy in HfAl", "crystal": {"formula": "HfAl", "structure": "CrB type", "space group": "Cmcm (63)", "r²SCAN conventional cell's edges in Å, and its angles": [3.25, 10.82, 4.272, 90.0, 90.0, 90.0]}, "method": "Plane-wave PAW DFT in our DFT code, in a periodic cell of 96 sites, at the perfect crystal's lattice at 0 K, with no spin–orbit coupling or zero-point energy. The learned potential PET-MAD proposed the starting structures, and gives none of the values. Structures and vibrations are r²SCAN's, without spin, with 0.25 eV of Gaussian smearing and k-points about 0.24 Å⁻¹ apart. Energies are single points on an interpolated mesh that is three times as fine, extrapolated from 0.15 eV of smearing to none, each with a search for lower electronic and magnetic states at 0.37 Å⁻¹. PBEsol and RPBE take those structures, scaled to their own volumes of the crystal. The smooth cutoff's middle is 360 eV in r²SCAN and 360 eV in the others. Each energy is corrected to zero pressure, by r²SCAN's stress and bulk modulus. The vibrations of form 2, the saddle of hop 4 and the saddle of hop 5 were run separately, in 29 minutes on an H100, and aren't among its listed runs.", "lab_check": "This method missed its lab check. The main method differed from the measured values of 12 energies of vacancies' formation and migration by 12% on average; 5 elements' activation energies of self-diffusion by 3% on average; 5 elements' diffusion coefficients at high temperatures by a factor of 6.9 on average (all too low); 7 tracers' activation energies in compounds by 27% on average (5 too high); and 4 tracers' diffusion coefficients in compounds by a factor of 110 on average (all too low). Those are in Al, Co, Cu, Mo, MoSi2, Ni2Si, Ni3Al, NiAl, TiAl and W, and we found no firm value for Ru, Rh or Ir. Only the compounds' tracers were outside our limits. Compounds were taken as exactly stoichiometric, though a slight excess of one element can move their energies by more than these misses.", "our_tests": "In r²SCAN, in five or six crystals of high symmetry, cells of over twice the size moved 24 single defects' formation energies by 2% on average (0.13 eV at most), and 10 vacancies' barriers by 2% (0.08 eV). One of those cells' 9 searches for an interstitial missed its lowest form, by 0.2 eV. Denser k-points moved such energies by under 1% on average, and prefactors by up to threefold. A second search, on another potential, repeated 20 of 20 defects' barriers, and VASP's single points differed on 13 by under 1% on average (0.04 eV at most). A search can still miss a lower form or route. ", "about": "As this defect travels it carries 1 Hf atom the other way. A migration barrier is the highest saddle of the lowest route found on which the defect advances without end, over the lowest form that has the same atoms, which needn't lie on that route. How much it carries depends on its number too, so the activation energy adds its formation energy, with atoms taken from or given to the bulk. That is an effective energy at 300 °C, with the chemical potentials that the bulk's single defects set at the exact composition. Rates are from classical harmonic transition-state theory, with the forms in equilibrium with each other, and are poor for barriers under about 0.15 eV. All methods use r²SCAN's vibrations of all the free atoms, in which any mode under 1.0 THz counts as that, but for a saddle's unstable one. Diffusion is that of a walk on the listed hops. A hop with no prefactor of its own takes that of r²SCAN's limiting one, and a form with no vibrations of its own takes the entropy of r²SCAN's lowest. The walk's count of parallel paths can be threefold off. The temperatures stand for a working chip, an accelerated test and the hottest step in making its wiring, at zero pressure. The current's force isn't calculated here. Lengths are in Å, volumes in Å³, charges in e and moments in μB. Bader charges are rough, and are left out where the program found their basins unstable.", "search": {"about": "The potential tried hops of near atoms of either element into an empty site, and of two in a chain where one alone fell back. The defect had to stay within about 5 Å across, with at most three further misplaced atoms or empty sites. It sought no saddle over 7 eV. r²SCAN screened the likely hops by single points, and refined the lowest routes by climbing-image elastic bands.", "on the potential": {"forms": 33, "elastic bands": 115}, "in r²SCAN": {"single points": 33, "relaxations": 7, "elastic bands": 7}}, "effective formation energy of its lowest form, eV": {"r²SCAN": 3.03, "PBEsol": 2.87, "RPBE": 2.69, "spread": "0.34 eV, or 12% of their mean size"}, "supercell": [[-9.7495, 0.0, 8.5434], [-9.7495, 0.0, -8.5434], [0.0, -10.8201, -8.5434]], "perfect crystal, in r²SCAN": {"Al": {}, "Hf": {}}, "forms, with energies over each method's lowest": [{"form": 1, "energy, eV": {"r²SCAN": 0.0, "PBEsol": 0.07, "RPBE": 0.02}, "in r²SCAN": {"parts": [{"part": "Hf vacancy", "neighbours": {"Al": "4 at 2.71, 1 at 2.83, 2 at 2.96", "Hf": "2 at 3.28, 4 at 3.33"}, "neighbours in the perfect cell": {"Al": "4 at 2.86, 1 at 2.89, 2 at 3.00", "Hf": "2 at 3.25, 4 at 3.28"}}], "structure": {"elements, in order": "Al48Hf47", "positions": [[-16.2492, -6.226, -3.2037], [-16.2493, -4.6609, -1.0769], [-14.6171, -0.7482, 1.081], [-14.7913, -10.0247, -5.2755], [-13.0538, -6.1871, -3.2038], [-13.0026, -4.6593, -1.0682], [-11.3936, -0.7574, -3.2038], [-11.4263, -10.0572, -9.6067], [-11.3746, -0.757, 1.0679], [-11.3227, -10.0572, -5.3442], [-11.3551, -0.7573, 5.3396], [-11.3227, -10.0573, -1.0632], [-9.7934, -6.169, -7.4587], [-9.7544, -4.6312, -5.3352], [-9.7349, -6.1534, -3.2038], [-9.7545, -4.6312, -1.0723], [-9.7937, -6.169, 1.0511], [-9.7464, -4.6592, 3.204], [-8.0549, -0.7619, -3.2038], [-7.9576, -10.0247, -9.6753], [-8.1317, -0.7482, 1.0548], [-8.1579, -10.0644, -5.3396], [-8.1279, -0.7624, 5.3396], [-8.1578, -10.0644, -1.0679], [-6.4998, -6.1748, -7.4703], [-6.4997, -4.6742, -5.3395], [-6.4997, -6.1933, -3.2038], [-6.4996, -4.6743, -1.068], [-16.2492, -6.1749, -7.4806], [-16.2493, -4.661, -5.3306], [-4.9444, -0.7621, -3.2037], [-5.0422, -10.0245, -9.6754], [-4.8678, -0.748, 1.0546], [-4.8415, -10.0644, -5.3397], [-14.6209, -0.7624, -3.2038], [-14.591, -10.0644, -9.6113], [-3.2057, -6.1691, -7.4587], [-3.2449, -4.6312, -5.3353], [-3.2645, -6.1533, -3.2038], [-3.245, -4.6312, -1.0723], [-12.9555, -6.169, -7.4922], [-13.0027, -4.6592, -5.3393], [-11.3744, -0.7571, -7.4754], [-11.4262, -10.0573, -13.8876], [-9.6952, -6.187, -11.7471], [-9.7462, -4.6592, -9.6116], [-8.1316, -0.7481, -7.4622], [-7.9574, -10.0246, -13.8188], [-16.2492, -1.7516, -1.0568], [-14.6261, -3.6557, 1.063], [-14.6049, -7.1611, -5.3902], [-12.9716, -9.0706, -3.2036], [-13.0006, -1.7848, -1.0679], [-11.3872, -3.6485, -3.2038], [-11.3602, -7.1789, -9.6413], [-11.3744, -3.6273, 1.0679], [-11.3888, -7.1789, -5.3097], [-1.6122, -3.6485, -3.2037], [-11.3888, -7.1791, -1.0981], [-9.7309, -9.0589, -7.5284], [-9.7351, -1.7261, -5.3192], [-9.7469, -9.0332, -3.2036], [-9.735, -1.726, -1.0885], [-9.7308, -9.0589, 1.1209], [-9.7483, -1.7848, 3.2036], [-8.1101, -3.6486, -3.2037], [-8.1441, -7.1611, -9.5607], [-8.1228, -3.6558, 1.0729], [-8.1325, -7.1757, -5.3448], [-17.873, -3.6394, -3.2038], [-8.1326, -7.1756, -1.0628], [-6.4997, -9.0558, -7.4196], [-6.4996, -1.8268, -5.384], [-6.4996, -9.0793, -3.2038], [-6.4997, -1.8269, -1.0237], [-16.2491, -9.056, -7.5312], [-6.4997, -1.7517, 3.1926], [-4.8891, -3.6487, -3.2038], [-4.8553, -7.1609, -9.5606], [-4.8766, -3.6556, 1.0729], [-4.8668, -7.1757, -5.3448], [-14.6255, -3.6395, -3.2037], [-14.6163, -7.1757, -9.6062], [-3.2685, -9.0591, -7.5285], [-13.0138, -1.726, 3.2243], [-13.002, -9.0332, -11.7472], [-3.2643, -1.7259, -1.0884], [-13.0181, -9.0589, -7.4224], [-13.0006, -1.7847, -5.3398], [-11.3744, -3.6275, -7.4754], [-1.6105, -7.179, -5.3095], [-9.7774, -9.0706, -11.7471], [-9.7482, -1.7847, -9.6112], [-8.1228, -3.6556, -7.4803], [-17.8938, -7.1609, -5.3903]]}}}, {"form": 2, "energy, eV": {"r²SCAN": 0.02, "PBEsol": 0.0, "RPBE": 0.0}, "in r²SCAN": {"parts": ["Al vacancy", "Al on Hf's site"], "the parts' distances from each other, from an antisite's lattice site": [2.89], "its vibrations' entropy over form 1's, with thermal expansion, in k": 0.8, "its share of these defects at 300 °C": 0.58}}, {"form": 3, "energy, eV": {"r²SCAN": 0.33, "PBEsol": 0.3, "RPBE": 0.31}, "in r²SCAN": {"parts": ["Al vacancy", "Al on Hf's site"], "the parts' distances from each other, from an antisite's lattice site": [2.86]}}, {"form": 4, "energy, eV": {"r²SCAN": 1.21, "PBEsol": 0.99, "RPBE": 1.07}, "in r²SCAN": {"parts": ["Al vacancy", "Al on Hf's site", "Al on Hf's site", "Hf on Al's site"], "the parts' distances from each other, from an antisite's lattice site": [3.0, 2.86, 2.62, 4.12, 2.86, 3.0], "other atoms far off any site, with that distance": [["Hf", 0.64]]}}, {"form": 5, "energy, eV": {"r²SCAN": 1.77, "PBEsol": 1.63, "RPBE": 1.59}, "in r²SCAN": {"parts": ["Hf vacancy", "Al on Hf's site", "Hf on Al's site"], "the parts' distances from each other, from an antisite's lattice site": [4.12, 3.0, 2.86], "other atoms far off any site, with that distance": [["Hf", 0.67]]}}, {"form": 6, "energy, eV": {"r²SCAN": 1.87, "PBEsol": 1.63, "RPBE": 1.69}, "in r²SCAN": {"parts": ["Al vacancy", "Al on Hf's site", "Al on Hf's site", "Hf on Al's site"], "the parts' distances from each other, from an antisite's lattice site": [3.0, 2.86, 4.18, 4.12, 2.86, 3.0]}}], "hops, with energies likewise": [{"hop": 1, "from form": 3, "to form": 1, "moves": ["Al goes 2.74 Å, from Hf's site to Al's site"], "saddle, eV": {"r²SCAN": 0.74, "PBEsol": 0.67, "RPBE": 0.63}}, {"hop": 2, "from form": 4, "to form": 4, "moves": ["Hf goes 1.59 Å"], "saddle, eV": {"r²SCAN": 1.38, "PBEsol": 1.17, "RPBE": 1.25}}, {"hop": 3, "from form": 1, "to form": 1, "moves": ["Hf goes 3.38 Å, from Hf's site to Hf's site"], "saddle, eV": {"r²SCAN": 1.82, "PBEsol": 1.73, "RPBE": 1.64}, "r²SCAN Vineyard prefactor from form 1, THz": 7.4}, {"hop": 4, "from form": 5, "to form": 3, "moves": ["Hf goes 2.61 Å, from Al's site to Hf's site"], "saddle, eV": {"r²SCAN": 2.12, "PBEsol": 1.95, "RPBE": 1.92}, "r²SCAN Vineyard prefactor from form 1, THz": 11.0}, {"hop": 5, "from form": 6, "to form": 4, "moves": ["Al goes 2.98 Å along about ⟨100⟩, from Al's site to Al's site"], "saddle, eV": {"r²SCAN": 2.21, "PBEsol": 1.89, "RPBE": 1.97}, "r²SCAN Vineyard prefactor from form 1, THz": 130.0}, {"hop": 6, "from form": 6, "to form": 5, "moves": ["Al goes 2.57 Å, from Hf's site to Al's site"], "saddle, eV": {"r²SCAN": 2.25, "PBEsol": 1.98, "RPBE": 1.96}, "r²SCAN Vineyard prefactor from form 1, THz": 29.0}], "directions": {"along a": {"the hops in one period of r²SCAN's route, each in some orientation and sense": [3, 3], "limiting hop": {"r²SCAN": 3, "PBEsol": 3, "RPBE": 3}, "migration barrier, eV": {"r²SCAN": 1.82, "PBEsol": 1.73, "RPBE": 1.64, "spread": "0.17 eV, or 10% of their mean size"}, "activation energy, with its formation, eV": {"r²SCAN": 4.84, "PBEsol": 4.6, "RPBE": 4.33, "spread": "0.52 eV, or 11% of their mean size"}, "r²SCAN migration volume": 2.0, "rates": {"r²SCAN unstable mode, i THz": 1.7, "r²SCAN Vineyard prefactor from form 1, in the fixed cell, THz": 7.4, "prefactor with thermal expansion, as used, THz": 12.0, "prefactor in a method with another limiting hop or lowest form, from r²SCAN's vibrations of those, with thermal expansion, as used, THz": {"PBEsol": 5.5, "RPBE": 5.5}, "log10 of the passages over one such saddle each way, per second, over the number of defects in the lowest form": {"100 °C": {"r²SCAN": -11.4, "PBEsol": -10.7, "RPBE": -9.4, "spread": 2.0}, "300 °C": {"r²SCAN": -2.9, "PBEsol": -2.5, "RPBE": -1.7, "spread": 1.2}, "400 °C": {"r²SCAN": -0.5, "PBEsol": -0.2, "RPBE": 0.5, "spread": 1.0}}}, "log10 of the defect's own diffusion coefficient at 300 °C, in cm²/s": {"r²SCAN": -18.5, "PBEsol": -17.8, "RPBE": -17.1}, "limiting saddle, in r²SCAN": {"moving atoms": [{"element": "Hf", "off the straight line": 0.0, "neighbours": {"Al": "2 at 2.64, 2 at 3.07", "Hf": "2 at 2.95"}}], "structure": {"elements, in order": "Al48Hf47", "positions": [[-16.4588, -5.9813, -3.1071], [-16.3207, -4.586, -1.009], [-14.5529, -0.824, 1.009], [-14.4147, -10.2487, -5.4362], [-13.1994, -6.2597, -3.2767], [-13.0173, -4.6928, -1.0933], [-11.3793, -0.7692, -3.2257], [-11.3642, -10.0662, -9.6414], [-11.3629, -0.7625, 1.0397], [-11.3575, -10.0698, -5.3591], [-11.312, -0.7713, 5.3449], [-11.2641, -10.0694, -1.0465], [-9.7598, -6.1639, -7.4453], [-9.7447, -4.6408, -5.3177], [-9.6924, -6.1662, -3.1857], [-9.7576, -4.6341, -1.0737], [-9.8598, -6.1607, 1.0465], [-9.812, -4.6388, 3.1985], [-8.0278, -0.7555, -3.2149], [-7.9978, -10.0417, -9.6581], [-8.1299, -0.7735, 1.0511], [-8.142, -10.0742, -5.3487], [-8.1341, -0.7444, 5.3377], [-8.1415, -10.0381, -1.0623], [-6.5328, -6.1664, -7.4616], [-6.5053, -4.6657, -5.327], [-6.5488, -6.19, -3.1936], [-6.4918, -4.705, -1.0364], [-16.006, -6.2714, -7.3457], [-16.1853, -4.665, -5.323], [-4.9387, -0.745, -3.2203], [-5.1181, -9.9587, -9.7411], [-4.8826, -0.705, 1.0364], [-4.8257, -10.0401, -5.3498], [-14.6187, -0.7443, -3.2164], [-14.5913, -10.0637, -9.6251], [-3.2329, -6.192, -7.4811], [-3.2404, -4.6656, -5.3378], [-3.2324, -6.1559, -3.1947], [-3.2446, -4.6365, -1.0511], [-13.1262, -6.1884, -7.4285], [-13.0962, -4.6545, -5.3284], [-11.3664, -0.7759, -7.4696], [-11.4315, -10.0638, -13.901], [-9.7666, -6.1603, -11.7277], [-9.7611, -4.6475, -9.583], [-8.1067, -0.7172, -7.4501], [-7.9247, -9.9704, -13.81], [-16.2512, -1.7188, -1.0642], [-14.6224, -3.6912, 1.0641], [-15.4368, -8.1149, -4.272], [-12.9126, -9.1392, -3.1441], [-12.9795, -1.801, -1.116], [-11.4158, -3.6947, -3.2236], [-11.3803, -7.1737, -9.583], [-11.3977, -3.6268, 1.0432], [-11.3798, -7.174, -5.3032], [-1.6261, -3.6338, -3.1855], [-11.3978, -7.1778, -1.1229], [-9.7438, -9.0564, -7.5037], [-9.7082, -1.7154, -5.3198], [-9.7437, -9.0325, -3.2279], [-9.7164, -1.7408, -1.1153], [-9.7262, -9.0522, 1.1229], [-9.7483, -1.7764, 3.1855], [-8.109, -3.6367, -3.1966], [-8.1491, -7.1803, -9.5673], [-8.107, -3.7189, 1.0958], [-8.1372, -7.1903, -5.3469], [-17.9168, -3.5956, -3.2256], [-8.1022, -7.154, -0.9689], [-6.5045, -9.0445, -7.421], [-6.4626, -1.8109, -5.4033], [-6.493, -9.0749, -3.2147], [-6.4997, -1.8407, -1.0322], [-16.1894, -9.1098, -7.4841], [-6.489, -1.7386, 3.1857], [-4.8855, -3.6715, -3.1857], [-4.9346, -7.1203, -9.6026], [-4.8747, -3.5693, 1.0322], [-4.8814, -7.1553, -5.3287], [-14.6614, -3.599, -3.14], [-14.6195, -7.1856, -9.6657], [-3.2723, -9.0761, -7.5744], [-12.9568, -1.8144, 3.2255], [-12.9869, -9.0398, -11.7398], [-3.2675, -1.6911, -1.0958], [-12.9749, -9.0499, -7.5195], [-13.015, -1.7734, -5.3468], [-11.4076, -3.6692, -7.428], [-1.6308, -7.1975, -5.3155], [-9.7442, -9.056, -11.7835], [-9.7263, -1.7832, -9.5866], [-8.1445, -3.609, -7.4273], [-17.961, -7.0909, -5.3993]]}}}, "along b": {"the hops in one period of r²SCAN's route, each in some orientation and sense": [6, 4, 1, 3, 1, 4, 6, 5, 2, 5], "limiting hop": {"r²SCAN": 6, "PBEsol": 6, "RPBE": 5}, "migration barrier, eV": {"r²SCAN": 2.25, "PBEsol": 1.98, "RPBE": 1.97, "spread": "0.28 eV, or 14% of their mean size"}, "activation energy, with its formation, eV": {"r²SCAN": 5.28, "PBEsol": 4.85, "RPBE": 4.66, "spread": "0.62 eV, or 13% of their mean size"}, "r²SCAN migration volume": 1.0, "rates": {"r²SCAN unstable mode, i THz": 2.8, "r²SCAN Vineyard prefactor from form 1, in the fixed cell, THz": 29.0, "prefactor with thermal expansion, as used, THz": 37.0, "prefactor in a method with another limiting hop or lowest form, from r²SCAN's vibrations of those, with thermal expansion, as used, THz": {"PBEsol": 17.0, "RPBE": 18.0}, "log10 of the passages over one such saddle each way, per second, over the number of defects in the lowest form": {"100 °C": {"r²SCAN": -16.9, "PBEsol": -13.5, "RPBE": -13.4, "spread": 3.5}, "300 °C": {"r²SCAN": -6.2, "PBEsol": -4.2, "RPBE": -4.1, "spread": 2.1}, "400 °C": {"r²SCAN": -3.3, "PBEsol": -1.6, "RPBE": -1.5, "spread": 1.8}}}, "log10 of the defect's own diffusion coefficient at 300 °C, in cm²/s": {"r²SCAN": -21.4, "PBEsol": -19.3, "RPBE": -19.3}, "limiting saddle, in r²SCAN": {"moving atoms": [{"element": "Al", "off the straight line": 0.2, "neighbours": {"Al": "1 at 2.66, 1 at 2.71, 1 at 3.38", "Hf": "1 at 2.78, 1 at 2.94, 1 at 3.03, 1 at 3.16, 1 at 3.18"}}], "structure": {"elements, in order": "Al48Hf47", "positions": [[-16.2472, -6.2444, -3.213], [-16.2277, -4.6729, -1.0873], [-14.7847, -0.7198, 1.1594], [-16.246, -12.9504, -5.434], [-13.0118, -6.1652, -3.2028], [-12.9811, -4.648, -1.0677], [-11.3672, -0.7421, -3.1863], [-11.4933, -10.0439, -9.5501], [-11.3203, -0.7606, 1.0812], [-11.297, -10.0812, -5.3251], [-11.368, -0.7739, 5.3324], [-11.3914, -10.0643, -1.1037], [-9.8132, -6.1623, -7.4648], [-9.7599, -4.6443, -5.3463], [-9.7307, -6.1501, -3.1974], [-9.7687, -4.6297, -1.0513], [-9.7836, -6.171, 1.0631], [-9.7175, -4.6851, 3.212], [-5.9653, 1.4659, -4.4208], [-8.0201, -10.0338, -9.5556], [-8.1664, -0.7499, 1.1197], [-8.1727, -10.055, -5.3106], [-8.1544, -0.7534, 5.3408], [-8.1074, -10.0776, -1.077], [-6.4635, -6.1888, -7.4862], [-6.4808, -4.7495, -5.3494], [-6.4637, -6.2003, -3.1877], [-6.4806, -4.6745, -1.0611], [-16.267, -6.1357, -7.4802], [-16.2757, -4.6448, -5.3226], [-4.8489, -0.7314, -3.286], [-5.1259, -10.0353, -9.7175], [-4.8344, -0.7438, 1.0774], [-4.8137, -10.0783, -5.3275], [-14.5686, -0.7677, -3.1994], [-14.5888, -10.0768, -9.5839], [-3.2139, -6.1689, -7.4628], [-3.2942, -4.6459, -5.3247], [-3.3087, -6.1478, -3.1928], [-3.2596, -4.6288, -1.0766], [-12.8868, -6.1771, -7.5018], [-12.9233, -4.6409, -5.3436], [-11.4101, -0.7373, -7.4894], [-11.4122, -10.0417, -13.9014], [-9.651, -6.2045, -11.7521], [-9.758, -4.6612, -9.6312], [-7.9907, -0.7979, -7.4762], [-8.3309, -10.0189, -13.9927], [-16.2332, -1.7715, -1.1471], [-14.6298, -3.6449, 1.0604], [-14.5612, -7.0301, -5.4165], [-13.0207, -9.0607, -3.2723], [-13.0168, -1.7716, -1.0126], [-11.3535, -3.6136, -3.1937], [-11.349, -7.1825, -9.6692], [-11.3892, -3.6378, 1.1117], [-11.3809, -7.2076, -5.2917], [-1.619, -3.6705, -3.2243], [-11.3842, -7.1859, -1.0998], [-9.7394, -9.0324, -7.4955], [-9.7008, -1.7364, -5.3325], [-9.7463, -9.0317, -3.1731], [-9.6744, -1.7084, -1.1117], [-9.7742, -9.0524, 0.9813], [-9.7505, -1.8135, 3.2381], [-8.1002, -3.6734, -3.213], [-8.1378, -7.1608, -9.5335], [-8.1293, -3.6412, 1.0877], [-8.1229, -7.1731, -5.3498], [-17.8729, -3.6251, -3.1934], [-8.1199, -7.1838, -1.0568], [-6.4985, -9.0683, -7.3758], [-7.7432, -0.7029, -3.2673], [-6.4808, -9.0986, -3.1958], [-6.499, -1.8203, -0.9161], [-16.255, -8.9947, -7.5143], [-6.4926, -1.7374, 3.2225], [-4.9419, -3.5804, -3.215], [-4.8355, -7.1694, -9.5846], [-4.8604, -3.669, 1.1043], [-4.8545, -7.2097, -5.35], [-14.6055, -3.6632, -3.225], [-14.6089, -7.1981, -9.5534], [-3.2867, -9.0483, -7.539], [-13.0022, -1.7518, 3.1532], [-12.9884, -9.0316, -11.747], [-3.2828, -1.7318, -1.0825], [-13.0918, -9.116, -7.3054], [-12.9643, -1.7845, -5.3289], [-11.3524, -3.5972, -7.501], [-1.6217, -7.1627, -5.2953], [-9.7739, -9.0923, -11.6753], [-9.7336, -1.7678, -9.5927], [-8.1246, -3.7088, -7.5147], [-17.8442, -7.1961, -5.3919]]}}}, "along c": {"the hops in one period of r²SCAN's route, each in some orientation and sense": [3, 3], "limiting hop": {"r²SCAN": 3, "PBEsol": 3, "RPBE": 3}, "energies and rates": "the same as along a", "log10 of the defect's own diffusion coefficient at 300 °C, in cm²/s": {"r²SCAN": -18.3, "PBEsol": -17.6, "RPBE": -16.8}}}, "for reference, copper's vacancy, calculated alike": {"migration barrier, eV": {"r²SCAN": 0.81, "PBEsol": 0.82, "RPBE": 0.69}, "activation energy, with its formation, eV": {"r²SCAN": 1.96, "PBEsol": 2.07, "RPBE": 1.68}}, "doubts": ["Some of these results are doubtful; see the notes after them."], "notes_on_the_results": {"doubts": ["The search found other magnetic states, lower by up to 0.04 eV in r²SCAN. Their energies are used, but their structures weren't relaxed again. r²SCAN tends to overstate metals' magnetism."]}, "run_times": ["r²SCAN relaxation of the crystal, and its stresses in each functional, in our DFT code (4 atoms): 157 s on 16 vCPUs (AMD EPYC).", "r²SCAN relaxation in our DFT code (96 atoms): 23 s on 16 vCPUs (AMD EPYC).", "r²SCAN single point, with a search for lower electronic states, in our DFT code (96 atoms): 517 s on 16 vCPUs (AMD EPYC).", "PBEsol single point, with a search for lower electronic states, in our DFT code (96 atoms): 155 s on 16 vCPUs (Intel Xeon).", "RPBE single point, with a search for lower electronic states, in our DFT code (96 atoms): 271 s on 16 vCPUs (AMD EPYC).", "r²SCAN vibrations in our DFT code, 5 runs (95 to 96 atoms): 13 to 598 s each on one H200.", "search for forms and paths on a learned potential (95 atoms): 783 s on 16 vCPUs (AMD EPYC).", "r²SCAN single points on proposed structures in our DFT code, 6 runs (95 atoms): 128 to 296 s each on 16 vCPUs (AMD EPYC).", "r²SCAN relaxation in our DFT code, 7 runs (95 atoms): 8 to 13 s each on one H200.", "r²SCAN climbing-image elastic band in our DFT code, 7 runs (95 atoms): 19 to 33 s each on one H200.", "r²SCAN single point, with a search for lower electronic states, in our DFT code, 12 runs (95 atoms): 20 to 29 s each on one H200.", "PBEsol single point, with a search for lower electronic states, in our DFT code, 12 runs (95 atoms): 13 to 18 s each on one H200.", "RPBE single point, with a search for lower electronic states, in our DFT code, 12 runs (95 atoms): 13 to 16 s each on one H200."]}